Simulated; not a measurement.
{"series": "Adsorption of water and the alcohols, ROH, on amorphous HfO₂ with 6.7 OH per nm², beyond DFT", "what_changes": "the group R", "about": "These values are gathered from the members' own records, and the series may have further members that aren't given here. A pair of members is compared in the methods that have both. The methods disagree on it if two put it in opposite orders, each by more than any stated margin, and it's otherwise too close to tell if one is within that margin. Signs are counted likewise. A percentage is null where the mean size is within the margin. Agreement between methods doesn't show that they're right.", "quantities": [{"quantity": "adsorption energy, in eV", "methods_and_checks": ["Plane-wave PAW DFT, with one adsorbate in a periodic slab's cell. A learned potential proposed the poses, r²SCAN+rVV10 relaxed the best, and the other functionals took its lowest structure, which they relaxed again on metals and left as it was elsewhere, so another form may be lower in them. Each value is for the lowest structure found in which the adsorbate stays whole, counted from the clean slab and the free adsorbate, and is negative for binding. A member that reacted in every start, or in effect in its lowest structure, is missing. Reactions weren't searched for and no barrier was calculated, so a member with no remark on a lower product may be only metastable too. Members can also differ in their cell, as each one's coverage shows, and unlike surfaces in their slab's thickness and in how fully they're ended. The methods beyond DFT are single points on r²SCAN+rVV10's structures. The RPA takes the whole slab and PBEsol's orbitals, and rSE adds renormalised single excitations. A CCSD(T)-corrected value is RPA+rSE's on the slab, or failing that r²SCAN+rVV10's, plus CCSD(T)'s difference from it on a capped cluster."], "members": [{"member": "H2O", "note": "0.8 per nm²; O bonded to the surface's Hf at 2.33 Å, hydrogen-bonded, reaching below the outermost atoms; in r²SCAN+rVV10 its class is unchecked against measurements; in RPA+rSE its class is unchecked against measurements", "RPA+rSE": -0.93, "RPA": -0.77, "r²SCAN+rVV10": -0.96, "rev-vdW-DF2": -0.8, "RPBE-D3": -0.66, "HSE06-D3": -0.85, "ωB97M-V": -0.9}, {"member": "MeOH", "note": "0.8 per nm²; O bonded to the surface's Hf at 2.29 Å, hydrogen-bonded, reaching below the outermost atoms; in r²SCAN+rVV10 its class is unchecked against measurements; in RPA+rSE its class is unchecked against measurements", "RPA+rSE": -1.15, "RPA": -0.93, "r²SCAN+rVV10": -1.14, "rev-vdW-DF2": -0.99, "RPBE-D3": -0.86, "HSE06-D3": -1.05, "ωB97M-V": -1.11}, {"member": "EtOH", "note": "0.8 per nm²; O bonded to the surface's Hf at 2.40 Å, reaching below the outermost atoms; in r²SCAN+rVV10 its class is unchecked against measurements; in RPA+rSE its class is unchecked against measurements", "RPA+rSE": -1.13, "RPA": -0.91, "r²SCAN+rVV10": -1.13, "rev-vdW-DF2": -0.95, "RPBE-D3": -0.94, "HSE06-D3": -1.1, "ωB97M-V": -1.17}], "agreement": {"margin": 0.05, "all methods": {"on_each_member's_sign": {"agree": 3, "disagree": 0}, "on_each_pair's_order": {"agree": 2, "disagree": 0, "too_close_to_tell": 1}}, "RPA against RPA+rSE": {"on_each_member's_sign": {"agree": 3, "disagree": 0}, "on_each_pair's_order": {"agree": 2, "disagree": 0, "too_close_to_tell": 1}, "mean_difference": 0.2, "mean_absolute_difference_as_percent_of_the_mean_size": 18.7, "mean_absolute_difference_in_changes_between_members_as_percent_of_their_mean_size": 27.3}, "r²SCAN+rVV10 against RPA+rSE": {"on_each_member's_sign": {"agree": 3, "disagree": 0}, "on_each_pair's_order": {"agree": 2, "disagree": 0, "too_close_to_tell": 1}, "mean_difference": -0.00667, "mean_absolute_difference_as_percent_of_the_mean_size": 1.2, "mean_absolute_difference_in_changes_between_members_as_percent_of_their_mean_size": 18.2}, "rev-vdW-DF2 against RPA+rSE": {"on_each_member's_sign": {"agree": 3, "disagree": 0}, "on_each_pair's_order": {"agree": 2, "disagree": 0, "too_close_to_tell": 1}, "mean_difference": 0.157, "mean_absolute_difference_as_percent_of_the_mean_size": 14.6, "mean_absolute_difference_in_changes_between_members_as_percent_of_their_mean_size": 22.7}, "RPBE-D3 against RPA+rSE": {"on_each_member's_sign": {"agree": 3, "disagree": 0}, "on_each_pair's_order": {"agree": 2, "disagree": 0, "too_close_to_tell": 1}, "mean_difference": 0.25, "mean_absolute_difference_as_percent_of_the_mean_size": 23.4, "mean_absolute_difference_in_changes_between_members_as_percent_of_their_mean_size": 45.5}, "HSE06-D3 against RPA+rSE": {"on_each_member's_sign": {"agree": 3, "disagree": 0}, "on_each_pair's_order": {"agree": 2, "disagree": 0, "too_close_to_tell": 1}, "mean_difference": 0.07, "mean_absolute_difference_as_percent_of_the_mean_size": 6.5, "mean_absolute_difference_in_changes_between_members_as_percent_of_their_mean_size": 31.8}, "ωB97M-V against RPA+rSE": {"on_each_member's_sign": {"agree": 3, "disagree": 0}, "on_each_pair's_order": {"agree": 2, "disagree": 0, "too_close_to_tell": 1}, "mean_difference": 0.01, "mean_absolute_difference_as_percent_of_the_mean_size": 3.4, "mean_absolute_difference_in_changes_between_members_as_percent_of_their_mean_size": 36.4}}}]}